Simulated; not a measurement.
{"property": "how strain changes a point defect's energies", "host": "wurtzite AlN", "formula": "AlN", "defect": "B on a site of Al paired with Sc on a site of Al", "symbol": "B_Al–Sc_Al", "method": "Plane-wave PAW DFT, in a supercell of 300 sites with one k-point at Γ, Gaussian smearing of 0.01 eV and no symmetry, at 0 K and without vibrations, dispersion or spin–orbit coupling. Each charge starts from its own lowest site, structure and spin, which a search of many sites, rebonded shapes and random moves had found in r²SCAN and HSE06, without strain and with an older build. HSE06 relaxed the atoms to 0.005 eV/Å without strain, and to 0.01 at each strain of the series. DD-r²SCAN and r²SCAN each moved the atoms again, without strain. Each method has its own lattice and elastic constants, and its cutoff's middle is 510 eV in HSE06, 570 eV in DD-r²SCAN and 570 eV in r²SCAN. DD-r²SCAN is a dielectric-dependent global hybrid on r²SCAN, whose 23.6% of exact exchange is the inverse of r²SCAN's optical permittivity. G₀W₀ gives only the slope of the host's gap, on r²SCAN's orbitals and lattice and among 6×6×2 k-points, and warned that its gap or screening isn't converged. Each relaxed cell was searched for lower electronic states, with an open shell's net spin held. A strained one starts from the unstrained structure and magnetic order, so another form may come lower under strain. Dipoles come from the stress less the perfect supercell's, averaged over the defect's own symmetry. Charged formation energies have Kumagai and Oba's correction, with r²SCAN's static permittivity and its slope in the strain. Their dipoles take the band edge's own slope, in place of the program's estimated offset.", "known_error": "Against measurements, and as a share of their mean size, HSE06 missed the volumes of 12 dopants in Si, Ge, GaAs and diamond by 20% on average, the pressure shifts of 16 levels in Si, Ge, GaAs and InP by 19%, and the traceless dipoles of 6 defects in Si and diamond by 26%, with every clear sign right. Most of those levels' shifts are largely the band's own. No other host was checked, and so no oxide or nitride.", "definitions": "Strain and stress are positive in tension. The conventional cell's a lies along x and its b in the plane of x and y, and tensors are listed as xx, yy, zz, yz, xz and xy. The elastic dipole is minus the formation energy's slope in the strain, with the atoms' chemical potentials fixed. The relaxation volume is that energy's slope in the pressure, where 1 Å³ is 6.24 meV/GPa. It's the crystal's change of volume at a fixed number of sites. An atom's listed neighbours are only its nearest, and may leave out bonds that are over about a tenth longer. A charged defect's values depend on where its electrons go, and have the Fermi level tied to the valence band's top unless they name the conduction band. Where a strain splits either edge, dipoles and slopes take its mean, while the series takes the highest valence state and the lowest conduction one. Under biaxial strain the crystal is a film on the named plane with a free face, and under uniaxial stress a bar along the named direction with free sides, both by linear elasticity. Slopes are for the printed orientation under each equivalent plane or direction. The series takes at each sign the one that lowers the energy most, as if the defect could turn. Each charge is oriented and turned by itself, so the difference of two charges' printed slopes needn't be a level's. The values hold only for the printed form and its copies under the host's symmetry. Any form on an unlike site or along an unlike bond (basal instead of along c, or the reverse) wasn't strained, though it can lie close in energy and have slopes of the other sign.", "notes": [], "host_crystal": {"space_group": "P6_3mc", "a_b_c_Å": {"HSE06": [3.105, 3.105, 4.968], "DD-r²SCAN": [3.094, 3.094, 4.951], "r²SCAN": [3.107, 3.107, 4.979]}, "volume_per_atom_Å3": {"HSE06": 10.37, "DD-r²SCAN": 10.26, "r²SCAN": 10.41}, "bulk_modulus_GPa": {"HSE06": 212, "DD-r²SCAN": 220, "r²SCAN": 210}, "elastic_constants_in_HSE06_GPa": {"C11": 406, "C12": 140, "C13": 110, "C33": 381, "C44": 123, "C66": 133}, "band_gap_eV": {"HSE06": 5.62, "DD-r²SCAN": 6.79, "r²SCAN": 4.91}, "gap_under_pressure_meV_per_GPa": {"HSE06": 43.7, "DD-r²SCAN": 43.8, "r²SCAN": 42.1, "G₀W₀": 47.5}, "dipole_to_add_per_unit_charge_for_the_conduction_band_in_HSE06_eV": [12.2, 12.2, 4.4, 0.0, 0.0, 0.0]}, "states": [{"charge": 1, "net_spin_μB": 1, "structure_in_HSE06": {"point_group_within_0.04_Å": "m", "in_words": "One Sc has 4 N at 2.03 to 2.12 Å, and lies 0.16 Å from a site of Al, which in the perfect crystal has 4 neighbours at a mean 1.89 Å. One B has 3 N at 1.48 to 1.52 Å, and lies 0.60 Å from a site of Al, which in the perfect crystal has 4 neighbours at a mean 1.89 Å. The host's other largest moves are N by 0.40 Å. The largest moments, in μB, are 0.70 on N.", "nearest_atoms_Å": ["B 0.00 -1.15 -1.09", "Sc 0.00 1.15 1.09", "N 0.00 -0.84 0.35", "N 1.34 -1.45 -1.76", "N -1.34 -1.45 -1.76", "N 1.67 2.18 0.61", "N -1.67 2.18 0.61", "N 0.00 1.20 3.17", "N 0.00 1.50 -1.88"]}, "Bader_charges_and_volumes_in_HSE06": "Sc +1.95 e and 9.2 Å³; B +2.23 e and 2.1 Å³; the perfect host's Al +2.48 e and 3.7 Å³; the perfect host's N -2.48 e and 17.0 Å³", "elastic_dipole_eV": {"HSE06": [-3.4, 7.7, 5.6, -2.6, 0.0, 0.0], "DD-r²SCAN": [-3.1, 8.3, 6.0, -2.6, 0.0, 0.0], "r²SCAN": [-3.2, 7.5, 5.7, -2.5, 0.0, 0.0]}, "relaxation_volume_Å3": {"HSE06": 2.6, "DD-r²SCAN": 2.8, "r²SCAN": 2.7}, "relaxation_volume_with_the_Fermi_level_at_the_conduction_band_Å3": {"HSE06": 9.6, "DD-r²SCAN": 9.8, "r²SCAN": 9.4}, "slopes_of_the_formation_energy": {"meV_per_%_of_biaxial_strain": {"(0 0 1)": {"HSE06": -11, "DD-r²SCAN": -18, "r²SCAN": -12}}, "meV_per_%_of_strain_under_uniaxial_stress": {"[1 0 0]": {"HSE06": 67, "DD-r²SCAN": 67, "r²SCAN": 65}, "[1 1 0], [0 1 0]": {"HSE06": -39, "DD-r²SCAN": -43, "r²SCAN": -39}}}}, {"charge": 0, "net_spin_μB": 0, "structure_in_HSE06": {"point_group_within_0.1_Å": "1", "in_words": "One B has 4 N at 1.62 to 1.71 Å, and lies on a site of Al, which in the perfect crystal has 4 neighbours at a mean 1.89 Å. One Sc has 4 N at 2.02 to 2.08 Å, and lies on a site of Al, which in the perfect crystal has 4 neighbours at a mean 1.89 Å. The host's other largest moves are N by 0.34 Å.", "nearest_atoms_Å": ["B -0.79 -1.33 0.05", "Sc 0.79 1.33 -0.05", "N -0.87 0.18 -0.53", "N -2.12 -2.14 -0.48", "N -0.74 -1.31 1.72", "N 0.64 -2.10 -0.49", "N 2.50 0.41 -0.60", "N 0.82 3.31 -0.59", "N 0.82 1.38 2.01"]}, "Bader_charges_and_volumes_in_HSE06": "B +2.17 e and 2.1 Å³; Sc +1.93 e and 9.0 Å³", "elastic_dipole_eV": {"HSE06": [-3.5, -2.7, -7.3, 0.3, -0.1, 1.2], "DD-r²SCAN": [-3.0, -2.3, -7.1, 0.3, -0.1, 1.2], "r²SCAN": [-3.0, -2.3, -6.9, 0.3, -0.1, 1.2]}, "relaxation_volume_Å3": {"HSE06": -3.5, "DD-r²SCAN": -3.2, "r²SCAN": -3.3}, "slopes_of_the_formation_energy": {"meV_per_%_of_biaxial_strain": {"(0 0 1)": {"HSE06": 20, "DD-r²SCAN": 13, "r²SCAN": 16}}, "meV_per_%_of_strain_under_uniaxial_stress": {"[1 0 0]": {"HSE06": 12, "DD-r²SCAN": 9, "r²SCAN": 10}, "[1 1 0]": {"HSE06": -9, "DD-r²SCAN": -12, "r²SCAN": -10}, "[0 1 0]": {"HSE06": 18, "DD-r²SCAN": 16, "r²SCAN": 17}}}}, {"charge": -1, "net_spin_μB": 1, "structure_in_HSE06": {"point_group_within_0.04_Å": "1", "in_words": "One B has 4 N at 1.54 to 1.72 Å, and lies on a site of Al, which in the perfect crystal has 4 neighbours at a mean 1.89 Å. One Sc has 4 N at 2.08 to 2.13 Å and 3 Al at 2.83 to 2.99 Å, and lies 0.19 Å from a site of Al, which in the perfect crystal has 4 neighbours at a mean 1.89 Å. The host's other largest moves are N by 0.45 Å. The largest moments, in μB, are 0.33 on Sc and 0.10 on Al.", "nearest_atoms_Å": ["B -0.76 -1.37 0.10", "Sc 0.76 1.37 -0.10", "N -0.86 0.07 -0.45", "N -2.10 -2.18 -0.44", "N -0.71 -1.34 1.77", "N 0.68 -2.13 -0.45", "N 2.54 0.41 -0.58", "N 0.90 3.40 -0.54", "N 0.84 1.39 2.03", "Al -0.73 0.47 -2.33", "Al 0.83 3.19 -2.40", "Al -2.23 1.31 0.04"]}, "Bader_charges_and_volumes_in_HSE06": "B +2.18 e and 2.0 Å³; Sc +1.71 e and 10.0 Å³", "elastic_dipole_eV": {"HSE06": [2.7, 5.8, -12.1, 0.4, -1.1, 1.6], "DD-r²SCAN": [3.3, 6.3, -12.1, 0.5, -1.4, 1.8], "r²SCAN": [3.0, 5.6, -11.4, 0.6, -1.4, 1.8]}, "relaxation_volume_Å3": {"HSE06": -1.4, "DD-r²SCAN": -1.2, "r²SCAN": -1.2}, "relaxation_volume_with_the_Fermi_level_at_the_conduction_band_Å3": {"HSE06": -8.4, "DD-r²SCAN": -8.2, "r²SCAN": -8.0}, "slopes_of_the_formation_energy": {"meV_per_%_of_biaxial_strain": {"(0 0 1)": {"HSE06": -155, "DD-r²SCAN": -164, "r²SCAN": -149}}, "meV_per_%_of_strain_under_uniaxial_stress": {"[1 0 0]": {"HSE06": -35, "DD-r²SCAN": -39, "r²SCAN": -36}, "[1 1 0]": {"HSE06": -83, "DD-r²SCAN": -88, "r²SCAN": -81}, "[0 1 0]": {"HSE06": -47, "DD-r²SCAN": -48, "r²SCAN": -42}}}}], "levels": [{"transition": "(+1/0)", "notes": ["These charges' lowest forms are different centres, on unlike sites, along unlike axes or with their parts exchanged. So this level and its shifts hold only if the defect can move from one to the other."], "above_the_valence_band_eV": {"HSE06": 0.82, "DD-r²SCAN": 1.41, "r²SCAN": 0.38}, "growth_of_its_distance_from_the_valence_band_meV_per_GPa": {"HSE06": -38, "DD-r²SCAN": -37, "r²SCAN": -37}, "growth_of_its_distance_from_the_conduction_band_meV_per_GPa": {"HSE06": 82, "DD-r²SCAN": 81, "r²SCAN": 79}}, {"transition": "(0/-1)", "above_the_valence_band_eV": {"HSE06": 5.49, "DD-r²SCAN": 6.08, "r²SCAN": 4.87}, "growth_of_its_distance_from_the_valence_band_meV_per_GPa": {"HSE06": 13, "DD-r²SCAN": 12, "r²SCAN": 13}, "growth_of_its_distance_from_the_conduction_band_meV_per_GPa": {"HSE06": 31, "DD-r²SCAN": 31, "r²SCAN": 29}}], "agreement_of_the_methods": "Each of the defect's volumes and slopes has 3 methods. Of the 20 that aren't close to zero, they agree on every sign, and their range is a median 9% of the largest size. They agree on the order of the charges' volumes.", "series_in_HSE06": {"hydrostatic_pressure": {"volume_change_%": [-1.5, 0.0, 1.5], "pressure_GPa": [3.27, 0.0, -3.08], "band_gap_eV": [5.761, 5.623, 5.485], "charge_+1": {"change_in_formation_energy_meV": [51, 0, -53], "the_same_at_the_conduction_band_meV": [189, 0, -191], "mean_distance_from_Sc_to_its_4_nearest_N_Å": [2.052, 2.062, 2.073], "mean_distance_from_B_to_its_3_nearest_N_Å": [1.504, 1.509, 1.515]}, "charge_0": {"change_in_formation_energy_meV": [-71, 0, 68], "mean_distance_from_B_to_its_4_nearest_N_Å": [1.652, 1.661, 1.67], "mean_distance_from_Sc_to_its_4_nearest_N_Å": [2.044, 2.053, 2.062]}, "charge_-1": {"change_in_formation_energy_meV": [-32, 0, 26], "mean_distance_from_B_to_its_4_nearest_N_Å": [1.639, 1.649, 1.658], "mean_distance_from_Sc_to_its_4_nearest_N_Å": [2.091, 2.101, 2.11]}, "(+1/0)_between_different_centres_above_the_valence_band_eV": [0.7, 0.822, 0.944], "(0/-1)_above_the_valence_band_eV": [5.527, 5.487, 5.445]}, "biaxial_strain_on_(0 0 1)": {"strain_%": [-2.0, -1.0, 0.0, 1.0, 2.0], "stress_GPa": [-10.51, -5.05, 0.0, 4.65, 8.92], "volume_change_per_unit_strain": 1.42, "band_gap_eV": [6.014, 5.84, 5.623, 5.405, 5.189], "rise_of_the_valence_top_beyond_its_mean_slope_meV": [28, -2, 0, -4, -15], "charge_+1": {"change_in_formation_energy_meV": [4, -2, 0, -24, -72], "the_same_at_the_conduction_band_meV": [396, 215, 0, -242, -505], "mean_distance_from_Sc_to_its_4_nearest_N_Å": [2.041, 2.051, 2.062, 2.074, 2.086], "mean_distance_from_B_to_its_3_nearest_N_Å": [1.501, 1.505, 1.509, 1.514, 1.518]}, "charge_0": {"change_in_formation_energy_meV": [-66, -26, 0, 14, 16], "mean_distance_from_B_to_its_4_nearest_N_Å": [1.646, 1.653, 1.661, 1.669, 1.678], "mean_distance_from_Sc_to_its_4_nearest_N_Å": [2.032, 2.042, 2.053, 2.065, 2.077]}, "charge_-1": {"change_in_formation_energy_meV": [241, 147, 0, -158, -323], "mean_distance_from_B_to_its_4_nearest_N_Å": [1.634, 1.641, 1.649, 1.657, 1.665], "mean_distance_from_Sc_to_its_4_nearest_N_Å": [2.073, 2.087, 2.101, 2.114, 2.126]}, "(+1/0)_between_different_centres_above_the_valence_band_eV": [0.751, 0.799, 0.822, 0.86, 0.91], "(0/-1)_above_the_valence_band_eV": [5.795, 5.661, 5.487, 5.316, 5.148]}, "uniaxial_stress_along_[1 0 0]_unless_another_is_named": {"strain_%": [-1.0, 0.0, 1.0], "stress_GPa": [-3.53, 0.0, 3.35], "volume_change_per_unit_strain": 0.51, "band_gap_eV": [5.698, 5.623, 5.544], "charge_+1": {"direction": ["[1 0 0]", null, "[1 1 0]"], "change_in_formation_energy_meV": [-71, 0, -46], "the_same_at_the_conduction_band_meV": [5, 0, -124], "mean_distance_from_Sc_to_its_4_nearest_N_Å": [2.06, 2.062, 2.067], "mean_distance_from_B_to_its_3_nearest_N_Å": [1.506, 1.509, 1.51]}, "charge_0": {"direction": ["[0 1 0]", null, "[1 1 0]"], "change_in_formation_energy_meV": [-20, 0, -12], "mean_distance_from_B_to_its_4_nearest_N_Å": [1.658, 1.661, 1.663], "mean_distance_from_Sc_to_its_4_nearest_N_Å": [2.05, 2.053, 2.058]}, "charge_-1": {"direction": ["[1 0 0]", null, "[1 1 0]"], "change_in_formation_energy_meV": [31, 0, -82], "mean_distance_from_B_to_its_4_nearest_N_Å": [1.645, 1.649, 1.651], "mean_distance_from_Sc_to_its_4_nearest_N_Å": [2.097, 2.101, 2.107]}, "(+1/0)_between_different_centres_above_the_valence_band_eV": [0.872, 0.822, 0.856], "(0/-1)_above_the_valence_band_eV": [5.539, 5.487, 5.417]}}, "run_times": ["HSE06 relaxation and search for lower states of the perfect supercell, in the DFT code (300 atoms): 30 s on one H100.", "HSE06 relaxation and search for lower states, in the DFT code, 3 runs (300 atoms): 31 to 34 s each on one H100.", "HSE06 relaxations and searches for lower states under strain of the perfect supercell, in the DFT code, 5 runs (300 atoms): 50 to 97 s each on one H200.", "HSE06 relaxations and searches for lower states under strain, in the DFT code, 3 runs (300 atoms): 202 to 234 s each on one H100.", "DD-r²SCAN relaxation and search for lower states of the perfect supercell, in the DFT code (300 atoms): 43 s on one H200.", "DD-r²SCAN relaxation and search for lower states, in the DFT code, 3 runs (300 atoms): 44 to 57 s each on one H100.", "r²SCAN relaxation and search for lower states of the perfect supercell, in the DFT code (300 atoms): 66 s on 16 vCPUs (AMD EPYC).", "r²SCAN relaxation and search for lower states, in the DFT code, 3 runs (300 atoms): 155 to 218 s each on 16 vCPUs (AMD EPYC 9755, Intel Xeon 6975P-C)."]}